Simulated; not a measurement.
{"formula": "Sr2PdSn2O8", "space_group": "C2/m", "property": "infrared spectrum", "method": {"name": "r²SCAN, from the harmonic vibrations at Γ and the Born charges", "program": "dft", "known_error": "In our tests of r²SCAN on 200 measured infrared and Raman lines of 41 crystals, half of the frequencies were within 1.6% and nine in ten within 7%, soft ones worst, but no intensity was compared with a measurement."}, "notes": ["By symmetry, the optical modes are 10Ag + 8Bg, seen in Raman spectra alone; and 7Au + 11Bu, seen in infrared spectra alone.", "Only a few kinds of bond are examined in naming a mode's motion, so it may also stretch others.", "The lines are at their harmonic, transverse frequencies. Stability away from Γ wasn't calculated. Intensities are areas, averaged over directions and for a mole of the formula as it's written. A relative one has the largest as 100, and is null where symmetry forbids the line. Brackets give the direction of the field that is absorbed. Only the main shares of the kinetic energy are given.", "The values leave out spin–orbit coupling.", "The remaining notes are on the crystal's structure and ground state.", "The gap of an oxide of Zn, Cd, In or tetravalent Sn in r²SCAN is often half the real one."], "structure": {"cell": {"a": 11.816, "b": 6.421, "c": 5.283, "beta": 109.82}, "sites": [["Sr", "4i", 0.2807, 0, 0.8412], ["Pd", "2a", 0, 0, 0], ["Sn", "4h", 0, 0.2597, 0.5], ["O", "4i", 0.0944, 0, 0.3967], ["O", "4i", 0.3891, 0, 0.5224], ["O", "8j", 0.1002, 0.2134, 0.8951]], "relaxed_in": "r²SCAN", "starting_structure": "a guess, made by putting other elements into another crystal's structure, and relaxing or resizing it with learned potentials"}, "values": {"infrared_active_lines": 18, "strongest_line_cm-1": 463, "its_intensity_km_per_mol": 1979, "total_intensity_km_per_mol": 7340, "highest_polar_longitudinal_frequency_cm-1": 658, "lines": [{"frequency_cm-1": 111, "symmetry": "Bg", "relative_intensity": null, "raman_active": true, "kinetic_energy": "Sn 53%, Sr 38%"}, {"frequency_cm-1": 124, "symmetry": "Au (∥ b)", "relative_intensity": 0, "raman_active": false, "kinetic_energy": "Sr 59%, Sn 36%"}, {"frequency_cm-1": 136, "symmetry": "Ag", "relative_intensity": null, "raman_active": true, "kinetic_energy": "Sr 96%"}, {"frequency_cm-1": 141, "symmetry": "Bu (⊥ b)", "relative_intensity": 6, "raman_active": false, "kinetic_energy": "Sr 69%"}, {"frequency_cm-1": 141, "symmetry": "Ag", "relative_intensity": null, "raman_active": true, "kinetic_energy": "Sr 95%"}, {"frequency_cm-1": 156, "symmetry": "Bg", "relative_intensity": null, "raman_active": true, "kinetic_energy": "Sn 84%"}, {"frequency_cm-1": 168, "symmetry": "Bu (⊥ b)", "relative_intensity": 3, "raman_active": false, "kinetic_energy": "Sn 36%, Sr 24%, O 24%"}, {"frequency_cm-1": 175, "symmetry": "Bu (⊥ b)", "relative_intensity": 18, "raman_active": false, "kinetic_energy": "Sr 46%, Pd 38%, O 16%"}, {"frequency_cm-1": 192, "symmetry": "Bg", "relative_intensity": null, "raman_active": true, "kinetic_energy": "Sr 47%, Sn 31%, O 22%"}, {"frequency_cm-1": 211, "symmetry": "Au (∥ b)", "relative_intensity": 17, "raman_active": false, "kinetic_energy": "Pd 55%, Sn 17%, O 16%"}, {"frequency_cm-1": 227, "symmetry": "Ag", "relative_intensity": null, "raman_active": true, "kinetic_energy": "O 90%"}, {"frequency_cm-1": 243, "symmetry": "Bg", "relative_intensity": null, "raman_active": true, "kinetic_energy": "O 81%"}, {"frequency_cm-1": 269, "symmetry": "Bu (⊥ b)", "relative_intensity": 0, "raman_active": false, "kinetic_energy": "O 58%, Pd 23%, Sn 16%"}, {"frequency_cm-1": 283, "symmetry": "Ag", "relative_intensity": null, "raman_active": true, "kinetic_energy": "Sn 75%, O 20%"}, {"frequency_cm-1": 293, "symmetry": "Bu (⊥ b)", "relative_intensity": 40, "raman_active": false, "kinetic_energy": "O 47%, Sn 35%, Pd 15%"}, {"frequency_cm-1": 324, "symmetry": "Au (∥ b)", "relative_intensity": 1, "raman_active": false, "kinetic_energy": "O 96%"}, {"frequency_cm-1": 332, "symmetry": "Bg", "relative_intensity": null, "raman_active": true, "kinetic_energy": "O 98%", "motion": "stretches Sn–O"}, {"frequency_cm-1": 358, "symmetry": "Ag", "relative_intensity": null, "raman_active": true, "kinetic_energy": "O 92%"}, {"frequency_cm-1": 379, "symmetry": "Bu (⊥ b)", "relative_intensity": 1, "raman_active": false, "kinetic_energy": "O 86%"}, {"frequency_cm-1": 406, "symmetry": "Bu (⊥ b)", "relative_intensity": 25, "raman_active": false, "kinetic_energy": "O 75%, Pd 22%"}, {"frequency_cm-1": 410, "symmetry": "Au (∥ b)", "relative_intensity": 7, "raman_active": false, "kinetic_energy": "O 95%", "motion": "stretches Sn–O"}, {"frequency_cm-1": 421, "symmetry": "Ag", "relative_intensity": null, "raman_active": true, "kinetic_energy": "O 99%", "motion": "stretches Sn–O"}, {"frequency_cm-1": 463, "symmetry": "Au (∥ b)", "relative_intensity": 100, "raman_active": false, "kinetic_energy": "O 84%", "motion": "stretches Sn–O"}, {"frequency_cm-1": 475, "symmetry": "Bg", "relative_intensity": null, "raman_active": true, "kinetic_energy": "O 95%", "motion": "stretches Sn–O"}, {"frequency_cm-1": 510, "symmetry": "Bu (⊥ b)", "relative_intensity": 34, "raman_active": false, "kinetic_energy": "O 90%", "motion": "stretches Sn–O"}, {"frequency_cm-1": 530, "symmetry": "Bu (⊥ b)", "relative_intensity": 48, "raman_active": false, "kinetic_energy": "O 85%", "motion": "stretches Pd–O"}, {"frequency_cm-1": 541, "symmetry": "Ag", "relative_intensity": null, "raman_active": true, "kinetic_energy": "O 97%", "motion": "stretches Sn–O"}, {"frequency_cm-1": 549, "symmetry": "Ag", "relative_intensity": null, "raman_active": true, "kinetic_energy": "O 100%", "motion": "stretches Pd–O"}, {"frequency_cm-1": 550, "symmetry": "Bg", "relative_intensity": null, "raman_active": true, "kinetic_energy": "O 89%", "motion": "stretches Sn–O"}, {"frequency_cm-1": 556, "symmetry": "Au (∥ b)", "relative_intensity": 16, "raman_active": false, "kinetic_energy": "O 91%", "motion": "stretches Pd–O and Sn–O"}, {"frequency_cm-1": 560, "symmetry": "Bg", "relative_intensity": null, "raman_active": true, "kinetic_energy": "O 100%", "motion": "stretches Pd–O"}, {"frequency_cm-1": 570, "symmetry": "Bu (⊥ b)", "relative_intensity": 35, "raman_active": false, "kinetic_energy": "O 79%, Pd 19%", "motion": "stretches Pd–O"}, {"frequency_cm-1": 580, "symmetry": "Au (∥ b)", "relative_intensity": 0, "raman_active": false, "kinetic_energy": "O 93%", "motion": "stretches Sn–O"}, {"frequency_cm-1": 589, "symmetry": "Bu (⊥ b)", "relative_intensity": 21, "raman_active": false, "kinetic_energy": "O 92%", "motion": "stretches Sn–O"}, {"frequency_cm-1": 593, "symmetry": "Ag", "relative_intensity": null, "raman_active": true, "kinetic_energy": "O 100%", "motion": "stretches Pd–O"}, {"frequency_cm-1": 609, "symmetry": "Ag", "relative_intensity": null, "raman_active": true, "kinetic_energy": "O 98%", "motion": "stretches Sn–O"}]}, "ground_state": {"method": "r²SCAN", "program": "dft", "energy_above_hull_meV_per_atom": 0, "magnetic_order": "none"}, "notes_on_the_results": {"notes": ["The Born charges, as means over directions and each element's atoms, are 2.64 for Sr, 2.52 for Pd, 3.71 for Sn and −1.90 for O. A line's dipole needn't follow from the mean Born charges, since their principal values run from 1.48 to 3.69 for Pd, from 2.08 to 4.64 for Sn and from −2.83 to −1.14 for O."]}, "run_times": {"this_property": ["r²SCAN DFPT Γ-point phonons, permittivity and Born charges with their ground state (13 atoms, 105 k-points, further k-points of its own for the field's response): 31 s on 16 vCPUs (AMD EPYC)."]}}